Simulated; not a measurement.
{"material": "I4₁/amd ScVO₄(101) on P-4m2 Ga₂AsP(001) [zincblende (100)]", "family": "junctions of semiconductors and insulators", "design": {"substrate": "Ga2AsP", "film": "ScVO4", "fit": 1}, "method": "One abrupt interface between two stoichiometric slabs in vacuum, at 0 K, with the film strained to the substrate. Indices are on the axes of each space group's standard setting. Each crystal was relaxed beforehand in r²SCAN+rVV10 in VASP. The learned potential PET-MAD ranked its faces and endings, and with D3 chose the arrangement, and but for magnetic metals and some other magnets set the film's thinning and inner displacements and each slab's far face, which DFT holds as they are. r²SCAN+rVV10 in our DFT code (PAW, 480 eV, dipole correction) relaxed up to 6 Å on each side of the interface, and the same atoms of each slab alone, for up to three pairs of endings. The values are those of the pair with the highest work of separation less the cost of its two cuts, which is the potential's less what the bare slabs gain in DFT. Band edges are those of the unstrained bulk crystals in HSE06, plus any spin–orbit shift from r²SCAN in VASP, lined up by the atoms' potentials in each slab's middle, and followed to the interface along any field there.", "check_against_measurements": {"summary": "The valence offsets were compared with published measurements on 103 pairs, whatever face was measured, and the conduction offsets on 40, many of them derived from measured gaps. They were 0.91 and 0.93 eV off (root mean square). Half of the valence offsets were within 0.38 eV, but 19 missed by over 1 eV, and the worst by 3.9 eV. Sorted afterwards, those with a face that is said to be made neutral by a partly filled plane, or with a warning of a field, did no better than predicting no change, and those with a gap of over 6 eV were about 1.2 eV off. The work and the dipole are unchecked. About a fifth of the library was added after this comparison: most of its magnets, ordered alloys and semimetals, every crystal of over 24 atoms, and those with Pr, Nd or a noble gas.", "properties": {"valence offset": {"bar": "missed, with a mean error in a change of 0.92 eV, against a bar of 0.35 and 1.76 for predicting no change", "least_change_taken_as_resolved": "0.95 eV"}, "conduction offset": {"bar": "missed, with a mean error in a change of 0.70 eV, against a bar of 0.35 and 1.42 for predicting no change", "least_change_taken_as_resolved": "0.95 eV"}}}, "warnings": ["Under this face, Ga₂AsP's ordered cell has planes with unlike shares of As and P, where a random alloy's are alike. So its bare levels and the values belong to this ordering and ending, and needn't be the alloy's.", "Ga₂AsP is a small ordered cell, which stands for a crystal whose mixed atoms are usually disordered. Its gap and band edges may differ from a random one's by a few tenths of an eV.", "Nothing tests how far the two crystals would react in time, or whether this interface could be grown. Other faces, endings or oxygen contents can give very different values."], "caution": "Some of these results are doubtful; see the notes after them.", "substrate": {"formula": "Ga2AsP", "space_group": "P-4m2", "lattice_lengths_A": [3.912, 3.912, 5.561], "face": "(001)", "cells_in_the_ending": 2, "outer_planes_before_relaxing": "Ga, P₂ at 1.3 Å, Ga₂ at 2.7 Å", "on_the_relaxed_bare_face": "each element's outermost atom lies at a depth of 0.0 Å for Ga, 0.2 Å for P and 3.1 Å for As", "hse06_gap_eV": 1.76, "r2scan_rvv10_gap_without_spin_orbit_coupling_eV": 1.45, "spin_orbit_coupling_included": true, "bare_ionisation_energy_eV": 5.08, "bare_electron_affinity_eV": 3.32}, "film": {"formula": "ScVO4", "space_group": "I4_1/amd", "lattice_lengths_A": [6.775, 6.775, 6.118], "face": "(101)", "cells_in_the_ending": 1, "outer_planes_before_relaxing": "Sc, O₃ at 0.4 Å, VO at 1.1 Å, VO at 2.3 Å", "on_the_relaxed_bare_face": "each element's outermost atom lies at a depth of 0.0 Å for O, 0.3 Å for Sc and 0.8 Å for V", "note": "The lattice lengths are the unstrained crystal's, and the bare levels the strained film's.", "hse06_gap_eV": 4.14, "r2scan_rvv10_gap_without_spin_orbit_coupling_eV": 2.99, "spin_orbit_coupling_included": false, "bare_ionisation_energy_eV": 7.48, "bare_electron_affinity_eV": 3.34}, "fit": "3 cells of ScVO₄(101) on 6 of Ga₂AsP(001), with [1-1-1] along [110], in 91.8 Å² and 240 atoms; the film is strained by +2.7% and −3.6% in the plane and +0.4% along its normal", "values": {"valence_offset_eV": -3.52, "conduction_offset_eV": -1.14, "work_of_separation_J_per_m2": 0.91, "shortest_distance_across_A": 1.94, "interface_dipole_eV": -1.11, "alignment": "staggered (type II), with the lower conduction edge in ScVO₄ and the higher valence edge in Ga₂AsP"}, "standard_errors": {"valence_offset_eV": 0.2, "conduction_offset_eV": 0.2, "interface_dipole_eV": 0.2}, "definitions": {"valence_offset_eV": "The film's valence edge less the substrate's.", "conduction_offset_eV": "The film's conduction edge less the substrate's.", "work_of_separation_J_per_m2": "The energy to part the interface into two relaxed slabs, with the film still strained.", "shortest_distance_across_A": "The shortest distance between an atom of the substrate and one of the film.", "interface_dipole_eV": "How far joining raises the film's levels against the substrate's, from where a common vacuum level puts them.", "standard_errors": "Rough allowances for tied endings, a field in a slab, charge in r²SCAN's bands or a semimetal's gap on the k-mesh. They aren't statistical, and leave out the method's own error."}, "search": ["the learned potential PET-MAD, with D3's dispersion, relaxed 32 placings of 2 pairs of endings, and has a work of separation of 0.98 J/m² for this one", "Ga₂AsP(001) is made neutral by a partly filled outer plane, and ends, before relaxing and in 2 cells of its face, in Ga, P₂ at 1.3 Å, Ga₂ at 2.7 Å", "ScVO₄ ends, before relaxing and in one cell of its face, in Sc, O₃ at 0.4 Å, VO at 1.1 Å, VO at 2.3 Å", "Ga₂AsP's indices are on its ordered cell's axes, and its (001) is the (100) face of its parent zincblende"], "other_endings": ["in the same DFT with Ga₂AsP ending in Ga, As₂ at 1.4 Å, Ga₂ at 2.9 Å, which ranks 0.07 J/m² behind: valence offset −3.57 eV, conduction offset −1.19 eV, dipole −1.02 eV and work of separation 0.85 J/m², with a bare ionisation energy of 4.94 eV for Ga₂AsP and O–Ga nearest across (its joined cell's furthest atom, of Ga, moved 0.94 Å; less sure, for charge in r²SCAN's own bands)"], "bonding": "shortest distance across 1.94 Å (O–Ga, the film's atom first); contacts within 1.17 times their covalent radii and 0.7 Å of both atoms' shortest: O–Ga 4.4 per nm² at 1.94–2.02 Å, Sc–P 5.4 per nm² at 2.74–3.11 Å", "structure": {"cell_A": [[3.912, 3.912, 0.0], [-11.737, 11.737, 0.0], [0.0, 0.0, 53.76]], "symbols": "Ga As As Ga Ga P P Ga Ga As As Ga Ga P P Ga Ga As As Ga Ga P P Ga Ga As As Ga Ga P P Ga Ga As As Ga Ga P P Ga Ga As As Ga Ga P P Ga Ga As As Ga Ga P P Ga Ga As As Ga Ga P P Ga Ga As As Ga Ga P P Ga Ga As As Ga Ga P P Ga Ga As As Ga Ga P P Ga Ga As As Ga Ga P P Ga Sc O O O O V V O O O O Sc Sc O O O O V V O O O O Sc Sc O O O O V V O O O O Sc Sc O O O O V V O O O O Sc Sc O O O O V V O O O O Sc Sc O O O O V V O O O O Sc Sc O O O O V V O O O O Sc Sc O O O O V V O O O O Sc Sc O O O O V V O O O O Sc Sc O O O O V V O O O O Sc Sc O O O O V V O O O O Sc Sc O O O O V V O O O O Sc", "substrate_atoms": 96, "positions_from_the_learned_potential_A": [[-1.96, 3.92, 7.43], [3.59, 3.92, 7.55], [0.32, 3.92, 7.54], [0.0, 5.87, 9.07], [-0.0, 1.96, 9.07], [-9.78, 13.69, 10.45], [-1.95, 1.96, 10.45], [1.96, 3.91, 11.78], [-1.96, 3.91, 11.78], [0.0, 0.0, 13.22], [0.0, 3.91, 13.22], [0.0, 5.87, 14.66], [0.0, 1.96, 14.66], [1.96, 1.96, 16.0], [1.96, 5.87, 16.0], [1.96, 3.91, 17.34], [-1.96, 3.91, 17.34], [0.0, 0.0, 18.78], [0.0, 3.91, 18.78], [0.0, 5.87, 20.22], [0.0, 1.96, 20.22], [1.96, 1.96, 21.56], [1.96, 5.87, 21.56], [1.97, 3.92, 22.95], [-1.92, 3.91, 22.96], [0.01, 0.06, 24.38], [0.04, 3.91, 24.41], [0.08, 5.86, 25.89], [0.08, 1.98, 25.94], [-9.69, 13.62, 27.29], [-1.88, 2.15, 27.27], [2.17, 3.98, 28.32], [-5.87, 7.83, 7.43], [-0.32, 7.83, 7.55], [-3.59, 7.83, 7.54], [-3.91, 9.78, 9.07], [-3.91, 5.87, 9.07], [-1.96, 5.86, 10.45], [-5.87, 5.88, 10.45], [-1.96, 7.82, 11.78], [-5.87, 7.82, 11.78], [-3.91, 3.91, 13.22], [-3.91, 7.82, 13.22], [-3.91, 9.78, 14.66], [-3.91, 5.87, 14.66], [-1.96, 5.87, 16.0], [-1.96, 9.78, 16.0], [-1.96, 7.82, 17.34], [-5.87, 7.82, 17.34], [-3.91, 3.91, 18.78], [-3.91, 7.82, 18.78], [-3.91, 9.78, 20.22], [-3.91, 5.87, 20.22], [-1.96, 5.87, 21.56], [-1.96, 9.78, 21.56], [-1.92, 7.81, 22.9], [-5.86, 7.82, 22.89], [0.02, 7.78, 24.36], [-3.89, 7.78, 24.27], [-3.99, 9.79, 25.59], [-3.91, 5.85, 25.77], [-1.98, 5.69, 27.18], [-5.98, 6.07, 26.97], [-2.06, 7.87, 27.79], [-9.78, 11.74, 7.43], [-4.23, 11.74, 7.55], [-7.5, 11.74, 7.54], [-7.82, 13.7, 9.07], [-7.83, 9.79, 9.07], [-5.87, 9.77, 10.45], [-9.78, 9.79, 10.45], [-5.87, 11.74, 11.78], [-9.78, 11.74, 11.78], [-7.82, 7.82, 13.22], [-7.82, 11.74, 13.22], [-7.82, 13.69, 14.66], [-7.82, 9.78, 14.66], [-5.87, 9.78, 16.0], [-5.87, 13.69, 16.0], [-5.87, 11.74, 17.34], [-9.78, 11.74, 17.34], [-7.82, 7.82, 18.78], [-7.82, 11.74, 18.78], [-7.82, 13.69, 20.22], [-7.82, 9.78, 20.22], [-5.87, 9.78, 21.56], [-5.87, 13.69, 21.56], [-5.94, 11.74, 22.9], [-9.81, 11.74, 22.92], [-3.95, 11.76, 24.23], [-7.88, 11.75, 24.35], [-7.86, 13.73, 25.79], [-7.86, 9.74, 25.75], [-5.84, 9.44, 26.96], [-9.81, 9.85, 27.13], [-6.03, 11.56, 27.63], [0.5, 4.34, 46.02], [0.58, 2.35, 46.33], [-10.65, 11.43, 46.3], [-8.15, 13.07, 45.76], [2.44, 4.54, 45.57], [0.22, 0.91, 45.51], [-8.02, 13.12, 44.12], [0.22, 4.26, 44.02], [0.43, 0.95, 43.79], [-2.02, 2.58, 43.36], [-9.03, 14.27, 43.35], [2.09, 4.46, 43.03], [-10.11, 12.89, 41.96], [0.39, 5.65, 41.54], [0.96, 3.1, 41.61], [-0.65, 0.78, 41.34], [-8.25, 13.07, 40.84], [-0.05, 4.22, 40.77], [-0.39, 0.83, 39.66], [-10.45, 12.85, 39.59], [0.21, 4.27, 39.09], [3.02, 3.35, 38.85], [-1.37, 1.95, 38.8], [-8.62, 13.03, 38.5], [1.47, 4.48, 37.38], [1.57, 2.42, 37.03], [-9.69, 11.64, 37.08], [-0.84, 4.1, 36.78], [-0.61, 0.75, 36.28], [-10.67, 12.76, 36.21], [-0.58, 4.16, 35.1], [1.1, 4.44, 35.03], [-10.47, 12.81, 34.51], [-1.1, 2.77, 34.27], [-8.13, 14.4, 34.25], [2.94, 4.6, 33.98], [-9.21, 13.04, 32.87], [1.29, 5.79, 32.33], [1.8, 3.23, 32.47], [0.2, 0.78, 32.16], [-0.8, 4.06, 31.78], [0.86, 4.35, 31.59], [0.49, 0.92, 30.5], [-9.56, 12.93, 30.5], [1.0, 4.31, 29.84], [-8.01, 15.27, 29.49], [-0.41, 2.18, 29.9], [-1.26, 3.99, 29.52], [-6.02, 13.47, 46.02], [-5.95, 11.48, 46.33], [-5.43, 8.82, 46.3], [-2.94, 10.46, 45.76], [-8.0, 9.76, 45.57], [-6.3, 10.04, 45.51], [-2.81, 10.51, 44.12], [-6.3, 13.39, 44.02], [-6.09, 10.08, 43.79], [-8.54, 11.71, 43.36], [-7.73, 7.75, 43.35], [-8.34, 9.68, 43.03], [-4.9, 10.28, 41.96], [-10.04, 10.86, 41.54], [-5.56, 12.23, 41.61], [-7.18, 9.91, 41.34], [-3.03, 10.46, 40.84], [-6.57, 13.35, 40.77], [-6.91, 9.96, 39.66], [-5.23, 10.24, 39.59], [-6.31, 13.4, 39.09], [-7.41, 8.57, 38.85], [-7.89, 11.08, 38.8], [-3.41, 10.42, 38.5], [-8.96, 9.7, 37.38], [-4.95, 11.55, 37.03], [-4.48, 9.04, 37.08], [-7.36, 13.23, 36.78], [-7.13, 9.88, 36.28], [-5.45, 10.16, 36.21], [-7.1, 13.29, 35.1], [-9.33, 9.65, 35.03], [-5.24, 10.2, 34.51], [-7.55, 11.87, 34.32], [-6.78, 7.9, 34.26], [-7.47, 9.85, 33.93], [-3.96, 10.43, 32.92], [-9.1, 10.98, 32.6], [-8.46, 8.46, 32.45], [-6.23, 10.22, 32.05], [-7.38, 13.2, 31.81], [-9.57, 9.6, 31.78], [-6.05, 10.09, 30.36], [-4.39, 10.21, 30.04], [-9.48, 9.83, 30.14], [-6.66, 8.62, 29.85], [-6.86, 11.39, 29.4], [-7.67, 13.26, 29.74], [-4.72, 6.95, 46.02], [-4.64, 4.96, 46.33], [-0.21, 6.21, 46.3], [-1.63, 3.94, 45.76], [-2.78, 7.15, 45.57], [-1.08, 7.43, 45.51], [-1.5, 3.99, 44.12], [-4.99, 6.87, 44.02], [-0.87, 7.47, 43.79], [-3.33, 9.1, 43.36], [-2.51, 5.14, 43.35], [-3.12, 7.07, 43.03], [-3.59, 3.76, 41.96], [-4.83, 8.26, 41.54], [-4.26, 5.71, 41.61], [-1.96, 7.3, 41.34], [-1.73, 3.94, 40.84], [-5.26, 6.83, 40.77], [-1.7, 7.35, 39.66], [-0.02, 7.63, 39.59], [-5.0, 6.88, 39.09], [-2.2, 5.96, 38.85], [-2.67, 8.47, 38.8], [-2.1, 3.9, 38.5], [-3.74, 7.09, 37.38], [-3.65, 5.03, 37.03], [0.74, 6.43, 37.08], [-6.06, 6.71, 36.78], [-1.92, 7.27, 36.28], [-0.24, 7.55, 36.21], [-5.8, 6.77, 35.1], [-4.12, 7.04, 35.03], [0.02, 7.6, 34.53], [-2.41, 9.29, 34.29], [-1.55, 5.3, 34.27], [-2.28, 7.23, 34.0], [-2.63, 3.92, 32.89], [-3.97, 8.42, 32.42], [-3.3, 5.88, 32.53], [-1.06, 7.55, 32.24], [-6.07, 6.6, 31.77], [-4.37, 6.96, 31.71], [-0.8, 7.45, 30.59], [-3.05, 3.9, 30.4], [-4.25, 6.97, 30.04], [-1.11, 5.95, 29.99], [-1.84, 8.47, 29.59], [-6.31, 6.64, 29.66]], "relaxed_positions_A": [[-1.96, 3.92, 7.43], [3.59, 3.92, 7.55], [0.32, 3.92, 7.54], [0.0, 5.87, 9.07], [-0.0, 1.96, 9.07], [-9.78, 13.69, 10.45], [-1.95, 1.96, 10.45], [1.96, 3.91, 11.78], [-1.96, 3.91, 11.78], [0.0, 0.0, 13.22], [0.0, 3.91, 13.22], [0.0, 5.87, 14.66], [0.0, 1.96, 14.66], [1.96, 1.96, 16.0], [1.96, 5.87, 16.0], [1.96, 3.91, 17.34], [-1.96, 3.91, 17.34], [0.0, 0.0, 18.78], [0.0, 3.91, 18.78], [0.0, 5.87, 20.22], [0.0, 1.96, 20.22], [1.96, 1.96, 21.56], [1.96, 5.87, 21.56], [1.97, 3.92, 22.93], [-1.92, 3.91, 22.94], [0.01, 0.05, 24.38], [0.05, 3.91, 24.42], [0.08, 5.87, 25.88], [0.08, 1.97, 25.92], [-9.68, 13.61, 27.3], [-1.86, 2.16, 27.3], [2.18, 3.97, 28.29], [-5.87, 7.83, 7.43], [-0.32, 7.83, 7.55], [-3.59, 7.83, 7.54], [-3.91, 9.78, 9.07], [-3.91, 5.87, 9.07], [-1.96, 5.86, 10.45], [-5.87, 5.88, 10.45], [-1.96, 7.82, 11.78], [-5.87, 7.82, 11.78], [-3.91, 3.91, 13.22], [-3.91, 7.82, 13.22], [-3.91, 9.78, 14.66], [-3.91, 5.87, 14.66], [-1.96, 5.87, 16.0], [-1.96, 9.78, 16.0], [-1.96, 7.82, 17.34], [-5.87, 7.82, 17.34], [-3.91, 3.91, 18.78], [-3.91, 7.82, 18.78], [-3.91, 9.78, 20.22], [-3.91, 5.87, 20.22], [-1.96, 5.87, 21.56], [-1.96, 9.78, 21.56], [-1.93, 7.81, 22.88], [-5.87, 7.82, 22.88], [0.01, 7.79, 24.36], [-3.89, 7.78, 24.28], [-4.0, 9.79, 25.59], [-3.91, 5.84, 25.76], [-1.98, 5.68, 27.21], [-6.0, 6.06, 26.99], [-2.11, 7.86, 27.79], [-9.78, 11.74, 7.43], [-4.23, 11.74, 7.55], [-7.5, 11.74, 7.54], [-7.82, 13.7, 9.07], [-7.83, 9.79, 9.07], [-5.87, 9.77, 10.45], [-9.78, 9.79, 10.45], [-5.87, 11.74, 11.78], [-9.78, 11.74, 11.78], [-7.82, 7.82, 13.22], [-7.82, 11.74, 13.22], [-7.82, 13.69, 14.66], [-7.82, 9.78, 14.66], [-5.87, 9.78, 16.0], [-5.87, 13.69, 16.0], [-5.87, 11.74, 17.34], [-9.78, 11.74, 17.34], [-7.82, 7.82, 18.78], [-7.82, 11.74, 18.78], [-7.82, 13.69, 20.22], [-7.82, 9.78, 20.22], [-5.87, 9.78, 21.56], [-5.87, 13.69, 21.56], [-5.93, 11.74, 22.88], [-9.81, 11.74, 22.91], [-3.95, 11.77, 24.24], [-7.87, 11.74, 24.35], [-7.86, 13.72, 25.78], [-7.86, 9.75, 25.77], [-5.82, 9.43, 27.01], [-9.85, 9.85, 27.18], [-6.01, 11.56, 27.61], [0.48, 4.35, 45.99], [0.56, 2.36, 46.29], [-10.66, 11.44, 46.26], [-8.17, 13.08, 45.72], [2.42, 4.55, 45.53], [0.21, 0.92, 45.48], [-8.04, 13.13, 44.08], [0.21, 4.27, 43.99], [0.42, 0.96, 43.76], [-2.04, 2.59, 43.32], [-9.05, 14.28, 43.31], [2.08, 4.48, 43.0], [-10.13, 12.9, 41.93], [0.37, 5.66, 41.5], [0.94, 3.11, 41.57], [-0.67, 0.79, 41.31], [-8.27, 13.08, 40.8], [-0.06, 4.23, 40.74], [-0.41, 0.84, 39.63], [-10.47, 12.86, 39.56], [0.2, 4.29, 39.06], [3.0, 3.36, 38.81], [-1.39, 1.96, 38.76], [-8.64, 13.04, 38.46], [1.46, 4.49, 37.35], [1.55, 2.43, 36.99], [-9.71, 11.66, 37.04], [-0.86, 4.12, 36.75], [-0.63, 0.76, 36.25], [-10.68, 12.78, 36.18], [-0.6, 4.17, 35.07], [1.08, 4.45, 35.0], [-10.45, 12.82, 34.5], [-1.09, 2.76, 34.26], [-8.15, 14.41, 34.23], [2.9, 4.61, 33.9], [-9.23, 13.03, 32.8], [1.35, 5.77, 32.35], [1.81, 3.24, 32.44], [0.23, 0.79, 32.16], [-0.79, 4.09, 31.81], [0.85, 4.35, 31.56], [0.49, 0.94, 30.49], [-9.54, 12.94, 30.51], [1.0, 4.32, 29.82], [-8.01, 15.29, 29.5], [-0.41, 2.2, 29.92], [-1.28, 3.99, 29.43], [-6.04, 13.48, 45.99], [-5.96, 11.49, 46.29], [-5.45, 8.83, 46.26], [-2.95, 10.47, 45.72], [-8.01, 9.77, 45.53], [-6.31, 10.05, 45.48], [-2.82, 10.52, 44.08], [-6.31, 13.4, 43.99], [-6.11, 10.09, 43.76], [-8.56, 11.72, 43.32], [-7.75, 7.76, 43.31], [-8.36, 9.69, 43.0], [-4.91, 10.3, 41.93], [-10.06, 10.88, 41.5], [-5.58, 12.24, 41.57], [-7.19, 9.92, 41.31], [-3.05, 10.48, 40.8], [-6.58, 13.36, 40.74], [-6.93, 9.97, 39.63], [-5.25, 10.25, 39.56], [-6.32, 13.41, 39.06], [-7.43, 8.58, 38.81], [-7.91, 11.09, 38.76], [-3.42, 10.43, 38.46], [-8.98, 9.71, 37.35], [-4.97, 11.56, 36.99], [-4.49, 9.05, 37.04], [-7.38, 13.25, 36.75], [-7.15, 9.89, 36.25], [-5.47, 10.17, 36.18], [-7.12, 13.3, 35.07], [-9.35, 9.66, 35.0], [-5.22, 10.19, 34.49], [-7.54, 11.87, 34.31], [-6.81, 7.91, 34.23], [-7.51, 9.85, 33.87], [-3.99, 10.44, 32.83], [-9.1, 10.98, 32.59], [-8.48, 8.46, 32.42], [-6.26, 10.23, 32.09], [-7.39, 13.21, 31.78], [-9.59, 9.6, 31.73], [-6.06, 10.09, 30.4], [-4.36, 10.2, 30.23], [-9.46, 9.85, 30.12], [-6.66, 8.62, 29.9], [-6.84, 11.39, 29.44], [-7.67, 13.27, 29.66], [-4.73, 6.96, 45.99], [-4.66, 4.97, 46.29], [-0.23, 6.22, 46.26], [-1.65, 3.95, 45.72], [-2.8, 7.16, 45.53], [-1.1, 7.44, 45.48], [-1.52, 4.0, 44.08], [-5.01, 6.88, 43.99], [-0.89, 7.48, 43.76], [-3.34, 9.11, 43.32], [-2.53, 5.15, 43.31], [-3.14, 7.08, 43.0], [-3.61, 3.78, 41.93], [-4.84, 8.27, 41.5], [-4.28, 5.72, 41.57], [-1.98, 7.31, 41.31], [-1.74, 3.96, 40.8], [-5.28, 6.84, 40.74], [-1.72, 7.37, 39.63], [-0.04, 7.64, 39.56], [-5.02, 6.89, 39.06], [-2.21, 5.97, 38.81], [-2.69, 8.49, 38.76], [-2.12, 3.91, 38.46], [-3.76, 7.1, 37.35], [-3.66, 5.04, 36.99], [0.72, 6.44, 37.04], [-6.08, 6.72, 36.75], [-1.93, 7.28, 36.25], [-0.25, 7.56, 36.18], [-5.82, 6.78, 35.07], [-4.14, 7.06, 35.0], [0.03, 7.6, 34.51], [-2.39, 9.28, 34.3], [-1.58, 5.31, 34.25], [-2.31, 7.23, 33.93], [-2.64, 3.9, 32.82], [-3.94, 8.4, 32.44], [-3.3, 5.86, 32.49], [-1.05, 7.53, 32.25], [-6.05, 6.59, 31.78], [-4.36, 6.95, 31.68], [-0.78, 7.44, 30.58], [-3.02, 3.88, 30.44], [-4.25, 6.98, 30.01], [-1.11, 5.95, 29.98], [-1.82, 8.48, 29.61], [-6.32, 6.64, 29.64]], "largest_force_eV_per_A": 0.027}, "notes_on_the_results": {"warnings": ["Ga₂AsP's bare levels, and so the dipole, are those of its partly filled plane, and may be far from a real surface's. So may the line-up, where the crystals hardly bond.", "In r²SCAN's narrower gaps the two crystals' bands overlap, so charge that passes between them may make the offsets too small."]}, "run_times": ["structure search with the learned potential PET-MAD and D3 (240 atoms): 549 s on 16 vCPUs (AMD EPYC).", "r²SCAN+rVV10 potentials and edges of a bulk crystal in our DFT code, 2 runs (4 to 12 atoms): 7 s each on 16 vCPUs (AMD EPYC, Intel Xeon).", "HSE06 band edges of a bulk crystal in our DFT code, 2 runs (4 to 12 atoms): 6 to 10 s each on 16 vCPUs (AMD EPYC).", "r²SCAN+rVV10 relaxation of a slab in our DFT code, 5 runs (96 to 240 atoms): 124 to 1,418 s each on 16 vCPUs (AMD EPYC, Intel Xeon).", "r²SCAN+rVV10 single point of a slab in our DFT code, 5 runs (96 to 240 atoms): 64 to 514 s each on 16 vCPUs (AMD EPYC, Intel Xeon)."]}